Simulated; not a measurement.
{"formula": "Cs3LiTi7O16", "space_group": "P1", "property": "effective masses", "method": {"name": "r²SCAN without spin–orbit coupling or phonons, as the bare bands' conductivity masses, averaged over each edge's carriers at 300 K", "program": "The DFT code and BoltzTraP2 26.3.1", "known_error": "In our tests against HSE06 with spin–orbit coupling, r²SCAN's mean masses were 8% off for the electrons of 12 semiconductors and 13% off for the holes of nine, which were mostly too light."}, "notes": ["A carrier's mass is the harmonic mean over directions.", "The distance to the next band is the least at one k-point, among the states within 0.1 eV of the edge.", "Values are capped at 50 mₑ. A heavier mass is only rough, and the interpolation's noise can make it far too light.", "Coordinates of k are in the reciprocal axes of the conventional cell.", "The remaining notes are on the crystal's structure and ground state.", "In a wide-gap oxide of Ti, V, Nb, Ta, Mo or W, the gap in r²SCAN is typically 0 to 15% below the measured edge of absorption, by our tests."], "caution": "The crystal's structure or ground state is in some doubt; see the notes after the results.", "values": {"electron_mass_mₑ": 2.6, "electron_masses_by_direction_mₑ": {"along [110]": 1.1, "along [1−10]": 5.4, "normal to the ab plane": "over 50"}, "electron_density_of_states_mass_mₑ": 8.9, "effective_density_of_conduction_states_at_300_K_per_cm3": 6.7e+20, "conduction_bottom_at": "near k = (0.21, 0.26, 0.16)", "distance_to_the_next_conduction_band_eV": 0.03, "hole_mass_mₑ": 1.3, "hole_masses_by_direction_mₑ": {"at 6° from [1−10]": 0.7, "at 6° from [110]": 1.1, "normal to the ab plane": "over 50"}, "hole_density_of_states_mass_mₑ": 2.5, "effective_density_of_valence_states_at_300_K_per_cm3": 1e+20, "valence_top_at": "zone-boundary point k = (0, 0, 0.5)", "distance_to_the_next_valence_band_eV": 0.15}, "structure": {"cell": {"a": 7.06, "b": 7.089, "c": 8.819, "alpha": 103.73, "beta": 89.93, "gamma": 114.7}, "sites": [["Cs", "1a", 0, 0, 0], ["Cs", "1a", 0.311, 0.6888, 1.0077], ["Cs", "1a", 0.6946, 0.318, 1.0157], ["Li", "1a", 0.0445, 0.6405, 0.3747], ["Ti", "1a", -0.0431, 0.3567, 0.6179], ["Ti", "1a", 0.2035, 0.0981, 0.6194], ["Ti", "1a", 0.285, 0.3971, 0.3735], ["Ti", "1a", 0.449, 0.8498, 0.6183], ["Ti", "1a", 0.5464, 0.145, 0.3906], ["Ti", "1a", 0.7107, 0.6037, 0.6191], ["Ti", "1a", 0.803, 0.8811, 0.3741], ["O", "1a", 0.0545, 0.1639, 0.4429], ["O", "1a", 0.1521, 0.4391, 0.2325], ["O", "1a", 0.0967, 0.272, 0.752], ["O", "1a", 0.2063, 0.5736, 0.5653], ["O", "1a", 0.3134, 0.9241, 0.4522], ["O", "1a", 0.3347, 1.0096, 0.7559], ["O", "1a", 0.3989, 0.2137, 0.2563], ["O", "1a", 0.4502, 0.3349, 0.5756], ["O", "1a", 0.5532, 0.6628, 0.4389], ["O", "1a", 0.6023, 0.7772, 0.7509], ["O", "1a", 0.6567, 0.9834, 0.2566], ["O", "1a", 0.6967, 0.0887, 0.5751], ["O", "1a", 0.7976, 0.4111, 0.4523], ["O", "1a", 0.8911, 0.7357, 0.233], ["O", "1a", 0.8667, 0.5418, 0.7556], ["O", "1a", 0.9388, 0.8413, 0.565]], "relaxed_in": "r²SCAN", "starting_structure": "a guess, made by putting other elements into another crystal's structure, and relaxing or resizing it with learned potentials"}, "ground_state": {"method": "r²SCAN", "program": "dft", "energy_above_hull_meV_per_atom": 0, "magnetic_order": "none"}, "notes_on_the_results": {"notes": ["Electrons, whose edge lies at a point near k = (0.21, 0.26, 0.16): 1.05 mₑ along [110], 5.37 along [1−10] and over 430 normal to the ab plane, with a harmonic mean of 2.62. Their density-of-states mass, with all bands and valleys, is 8.93 mₑ. At the edge's own wavevector, the next band lies 0.19 eV higher. Among the states within 0.1 eV of the edge, that vertical distance falls to about 0.03 eV.", "Holes, whose edge lies at the zone-boundary point k = (0, 0, 0.5): 0.70 mₑ at 6° from [1−10], 1.05 at 6° from [110] and 780 normal to the ab plane, with a harmonic mean of 1.26. Their density-of-states mass, with all bands and valleys, is 2.53 mₑ. At the edge's own wavevector, the next band lies 0.24 eV lower. Among the states within 0.1 eV of the edge, that vertical distance falls to about 0.15 eV.", "The remaining notes are on the crystal's structure and ground state.", "The crystal's relaxation moved far from the starting structure."]}, "run_times": {"this_property": ["r²SCAN single point with band energies, 5 runs (27 atoms, 24 k-points): from 33 s (bands at 74 k-points) to 2.0 min (bands at 320 k-points) on 16 vCPUs (Intel Xeon), summing to 5.9 min.", "r²SCAN single point with band energies (27 atoms, 24 k-points, bands at 1 k-point): 44 s on 4 vCPUs (Intel Xeon).", "BoltzTraP2, band interpolation and Boltzmann transport (27 atoms, 10 bands, 584 irreducible k-points): 11 s on 4 vCPUs (AMD EPYC).", "Together these used 98 vCPU-minutes."]}}